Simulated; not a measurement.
{"property": "nucleation of a metal on a surface: a small cluster, flat against heaped", "metal": "Ru", "atoms": 6, "substrate": "monolayer MoTe₂", "series": ["Ru clusters on monolayer MoTe₂, by the number of atoms", "Clusters of 6 atoms on monolayer MoTe₂, by the metal", "Clusters of 6 Ru atoms, by the substrate"], "slab": "It's one free-standing layer. Its cell has 48 atoms.", "method": "Plane-wave PAW DFT, with a dipole correction, a 2×2 k-mesh and 0.03 eV of Gaussian smearing, from which the energies are extrapolated to none. r²SCAN+rVV10 (cutoff 450 eV) chose the structures. PBEsol (420 eV) and rev-vdW-DF2 (420 eV) relaxed those again wherever they give a value, with no wider search. Each of these has its own lattice constant. HSE06+D3(BJ) (420 eV) gives single points on r²SCAN+rVV10's structures. In the DFT code each final energy had a search for lower electronic states with collinear spins, which doesn't try every magnetic order. There is no spin–orbit, zero-point or thermal term, and no vibrations were calculated. The free atom is in each method's lowest state, which needn't be the real atom's.", "search": "The learned potentials PET-MAD-S v1.6.0 and PET-OMat-S v1.0.0 (with D3) and a third one relaxed 578 random, grown and altered starts, some of them as deep as the lone adatom, and any that split or came within 4.3 Å of its periodic image was dropped. r²SCAN+rVV10 at 450 eV on a 1×1 k-mesh shifted off Γ began to relax 25 of their low structures, and went on with 7, of which 3 had the full settings. A potential also chose some of the relaxations' steps, but every structure here ends on DFT's own forces (at most 0.06 eV/Å, or 0.08 in the other relaxed methods). The lone adatom was relaxed from a structure that another search had found.", "definitions": "A cluster is heaped if an atom sits on top of others, or stands over 1.2 Å above one and clearly further from the slab, so an upright one counts. Any other is called flat, and can be tilted, puckered or even three-dimensional. Either may be a saddle. One under which a bond of the slab has parted counts apart, as reacted. Reactions, alloying and defects weren't searched for. But for their difference, the energies are of the lower of flat and heaped, and a positive binding is a gain.", "known_errors": "This method missed our own marks against measurements. In r²SCAN+rVV10, dimers' binding on metals had a median error of 47% (0.09 eV; always guessing the measured median gives 34%), too strong in 6 of 14, with the right sign in 10 of 11 changes over 0.1 eV. Lone atoms' binding, nearly all on metals, had a median error of 26% (0.53 eV; always guessing the measured median gives 15%), too strong in 21 of 26, with the right sign in 48 of 62 changes over 0.1 eV. Whether the flat cluster of six is the lower gave the observed wetting in 50 of 59 pairs, and wrongly said 'wets' in 9 and 'does not wet' in 0, while guessing that metals alone are wetted gets 50. No nitride, silica or passivated face was among these. A search of twice the effort from another seed, on 25 random pairs of this sort, ended over 0.1 eV lower for 8 of 129 structures and as much higher for 1 (by at most 1.2 eV, or 11% of that one's binding against free atoms). It found 6 forms that the first hadn't, and missed 3. With a denser mesh (and a metal one layer thicker) or a wider sheet, the binding per atom of 12 clusters of four against free atoms moved by at most 0.09 eV (2%). Heaped less flat moved by at most 0.11 eV (10% of its mean size), but for one case whose new search missed the lowest heap, by 2.0 eV.", "doubts": ["Some of these results are doubtful; see the notes after them."], "note": "Its flat form's atoms differ in height by 1.1 Å, so that form isn't a level layer.", "energies_eV": {"heaped less flat, for the whole cluster (positive if flat is lower)": {"r²SCAN+rVV10": -1.32, "PBEsol": -0.93, "rev-vdW-DF2": -0.99, "HSE06+D3(BJ)": -0.81}, "binding per atom, against lone adatoms": {"r²SCAN+rVV10": -0.1, "PBEsol": -0.02, "rev-vdW-DF2": -0.06, "HSE06+D3(BJ)": -0.42}, "binding of the last atom, against a lone adatom": {"r²SCAN+rVV10": 0.7, "PBEsol": 0.37, "rev-vdW-DF2": 0.36}, "energy per atom over the bulk metal": {"r²SCAN+rVV10": 2.63, "PBEsol": 2.74, "rev-vdW-DF2": 2.67}, "binding per atom, against free atoms": {"r²SCAN+rVV10": 4.04, "PBEsol": 5.02, "rev-vdW-DF2": 4.49, "HSE06+D3(BJ)": 3.62}, "binding against two clusters, of 4 and 2 atoms": {"r²SCAN+rVV10": 3.24, "PBEsol": 2.92, "rev-vdW-DF2": 3.07, "HSE06+D3(BJ)": 2.27}, "binding against two clusters, of 3 and 3 atoms": {"r²SCAN+rVV10": 3.87, "PBEsol": 3.78, "rev-vdW-DF2": 3.81}}, "agreement_on_the_sign": {"heaped less flat, for the whole cluster (positive if flat is lower)": "all 4 methods agree", "binding per atom, against lone adatoms": "too close to tell, as a value is within 0.04 eV of zero"}, "changes_of_form": ["The methods' values for the heaped cluster are of unlike magnetic states, whose atoms' moments sum to 8.6 μB in r²SCAN+rVV10, 4.0 μB in PBEsol, 4.2 μB in rev-vdW-DF2 and 10.3 μB in HSE06+D3(BJ)."], "reacted_over_the_lowest_intact_in_r²SCAN+rVV10_eV": -10.82, "structures_in_r²SCAN+rVV10": {"surface_cell_ang": [[14.16, 0.0], [7.08, 12.26]], "flat": {"shape": "three-dimensional", "raised_atoms": 0, "distances_between_neighbours_ang": [2.24, 2.34, 2.39, 2.39, 2.43, 2.44], "each_atom's_nearest_in_the_slab_ang": ["Te 2.50, Te 2.56, Te 2.66", "Te 3.23", "Te 2.49, Te 2.56, Te 2.66", "Te 2.67, Te 2.85", "Te 2.48, Te 2.48, Te 2.58", "Te 2.67, Te 2.86"], "heights_over_the_clean_slab's_highest_atom_but_H_ang": [1.42, 2.49, 1.42, 2.09, 1.37, 2.1], "largest_move_of_a_slab_atom_but_H_ang": 0.23, "bader_charge_e": -0.37, "atoms'_Hirshfeld_moments_muB": [0.2, 1.6, 0.2, 1.0, 0.2, 1.0], "moment_of_the_cell_muB": 4.0, "highest_filled_and_lowest_empty_level_on_the_mesh_from_the_vacuum_eV": [-4.4, -4.21], "binding_within_the_cluster_lifted_off_and_frozen_eV": 15.68, "binding_of_that_frozen_cluster_to_the_slab_eV": 7.23, "distance_to_its_periodic_image_ang": 9.0, "atoms_from_its_middle_ang": ["Ru -0.88 -1.52 -0.39", "Ru -1.06 0.61 0.67", "Ru 0.88 1.53 -0.39", "Ru 1.39 -2.10 0.27", "Ru -2.84 1.64 -0.44", "Ru 2.51 -0.15 0.28"], "nearest_slab_atoms_ang": ["Te -2.99 -0.52 -1.66", "Te -1.04 2.85 -1.66", "Te 0.74 -0.42 -1.94", "Te 2.56 2.80 -1.84", "Te -1.14 -3.62 -1.84", "Te -4.75 2.74 -1.78", "Te 2.40 -3.41 -1.82", "Te 4.15 -0.37 -1.81", "Mo -2.90 1.67 -3.51", "Mo 0.68 1.76 -3.57", "Mo -1.18 -1.47 -3.57"]}, "heaped": {"shape": "three-dimensional", "raised_atoms": 3, "distances_between_neighbours_ang": [2.45, 2.45, 2.45, 2.53, 2.53, 2.53, 2.53, 2.53, 2.53, 2.83, 2.83, 2.83], "each_atom's_nearest_in_the_slab_ang": ["Te 2.50, Te 2.63, Te 2.63", "Te 4.06", "Te 4.05", "Te 2.50, Te 2.63, Te 2.63", "Te 4.05", "Te 2.50, Te 2.63, Te 2.63"], "heights_over_the_clean_slab's_highest_atom_but_H_ang": [1.31, 3.33, 3.33, 1.31, 3.32, 1.31], "largest_move_of_a_slab_atom_but_H_ang": 0.58, "bader_charge_e": -0.13, "atoms'_Hirshfeld_moments_muB": [0.8, 2.1, 2.1, 0.8, 2.1, 0.8], "moment_of_the_cell_muB": 10.0, "highest_filled_and_lowest_empty_level_on_the_mesh_from_the_vacuum_eV": [-3.86, -3.72], "binding_within_the_cluster_lifted_off_and_frozen_eV": 18.29, "binding_of_that_frozen_cluster_to_the_slab_eV": 5.93, "distance_to_its_periodic_image_ang": 11.3, "atoms_from_its_middle_ang": ["Ru 1.41 -0.82 -1.00", "Ru 1.22 0.71 1.01", "Ru 0.00 -1.42 1.01", "Ru -1.41 -0.81 -1.01", "Ru -1.23 0.71 1.01", "Ru 0.00 1.63 -1.01"], "nearest_slab_atoms_ang": ["Te 0.00 0.00 -2.90", "Te -1.77 -3.13 -2.21", "Te -3.59 0.03 -2.21", "Te -1.82 3.10 -2.21", "Te 1.77 -3.13 -2.21", "Te 1.83 3.10 -2.21", "Te 3.60 0.03 -2.21", "Mo -1.96 -1.13 -4.17", "Mo 0.00 2.27 -4.17", "Mo 1.97 -1.13 -4.17"]}, "reacted": {"shape": "three-dimensional", "distances_between_neighbours_ang": [2.66, 2.67, 2.76, 2.8, 2.81, 2.82, 2.82, 2.86, 2.86], "each_atom's_nearest_in_the_slab_ang": ["Mo 2.44, Te 2.61, Te 2.61, Te 2.68", "Mo 2.54, Mo 2.55, Te 2.58, Te 2.70, Te 2.70, Te 2.78", "Te 2.61, Te 2.61, Mo 2.75, Te 2.77, Mo 2.95, Mo 2.95", "Mo 2.49, Mo 2.49, Te 2.59, Te 2.72, Te 2.72, Mo 2.82", "Mo 2.44, Te 2.60, Te 2.61, Te 2.68", "Mo 2.54, Mo 2.55, Te 2.58, Te 2.70, Te 2.70, Te 2.79"], "heights_over_the_clean_slab's_highest_atom_but_H_ang": [-3.58, -2.85, -3.33, -2.88, -3.59, -2.85], "slab_bonds_parted": {"Mo–Te": 9}, "largest_move_of_a_slab_atom_but_H_ang": 1.7, "bader_charge_e": -1.22, "atoms'_Hirshfeld_moments_muB": [-0.1, 0.0, -0.1, 0.0, -0.1, 0.0], "moment_of_the_cell_muB": 0.0, "highest_filled_and_lowest_empty_level_on_the_mesh_from_the_vacuum_eV": [-4.57, -4.5], "distance_to_its_periodic_image_ang": 8.6, "atoms_from_its_middle_ang": ["Ru -1.38 -0.78 -0.40", "Ru -2.76 1.61 0.33", "Ru 0.00 1.48 -0.15", "Ru 0.00 -3.14 0.30", "Ru 1.38 -0.78 -0.41", "Ru 2.76 1.61 0.33"], "nearest_slab_atoms_ang": ["Mo 0.01 -0.64 1.60", "Mo -2.12 -2.94 1.59", "Mo 2.12 -2.94 1.59", "Mo -1.46 3.46 1.49", "Mo 1.45 3.45 1.49", "Mo 3.68 -0.44 1.53", "Mo -3.68 -0.44 1.53", "Te 1.80 1.21 -2.03", "Te -1.80 1.22 -2.03", "Te -0.01 -2.19 -2.11", "Te 3.68 -2.16 -0.52", "Te -3.68 -2.16 -0.51", "Te -3.50 4.12 -0.35", "Te 3.50 4.12 -0.35", "Te 5.29 0.95 -0.36", "Te -5.29 0.95 -0.36", "Te -1.83 -5.06 -0.31", "Te 1.82 -5.06 -0.31", "Te 0.00 4.22 -0.60", "Te -1.75 1.01 2.86", "Te 1.75 1.01 2.86", "Mo -5.43 3.11 1.36", "Mo 5.42 3.11 1.36", "Mo 0.00 -6.26 1.37", "Te 0.00 -2.34 3.55"]}}, "states_in_HSE06+D3(BJ)": {"flat": {"moment_of_the_cell_muB": 0.0, "highest_filled_and_lowest_empty_level_on_the_mesh_from_the_vacuum_eV": [-4.5, -3.88]}, "heaped": {"moment_of_the_cell_muB": 12.0, "highest_filled_and_lowest_empty_level_on_the_mesh_from_the_vacuum_eV": [-3.78, -3.46]}, "clean slab": {"band_edges_from_the_vacuum_on_a_3x3_mesh_through_Gamma_eV": [-5.21, -3.7]}, "D3's_part_of_heaped_less_flat_which_can_jump_with_coordination_eV": 0.72}, "lone_adatom": {"binding_against_the_free_atom_eV": {"r²SCAN+rVV10": 4.13, "PBEsol": 5.05, "rev-vdW-DF2": 4.55, "HSE06+D3(BJ)": 4.04}, "in_r²SCAN+rVV10": {"each_atom's_nearest_in_the_slab_ang": ["Mo 2.49, Mo 2.49, Mo 2.51, Te 2.68, Te 2.69, Te 2.69"], "heights_over_the_clean_slab's_highest_atom_but_H_ang": [-1.81], "largest_move_of_a_slab_atom_but_H_ang": 0.47, "bader_charge_e": -0.31, "atoms'_Hirshfeld_moments_muB": [0.5], "moment_of_the_cell_muB": 2.0, "highest_filled_and_lowest_empty_level_on_the_mesh_from_the_vacuum_eV": [-4.35, -4.18]}}, "free_atom's_unpaired_electrons": {"r²SCAN+rVV10": 4.0, "PBEsol": 4.0, "rev-vdW-DF2": 4.0, "HSE06+D3(BJ)": 4.0}, "bulk_metal_cohesive_energy_eV": {"r²SCAN+rVV10": 6.67, "PBEsol": 7.77, "rev-vdW-DF2": 7.16}, "clean_slab_in_r²SCAN+rVV10": {"band_edges_from_the_vacuum_on_a_3x3_mesh_through_Gamma_eV": [-5.07, -3.9]}, "other_runs": "Those of the lone adatom, the clean slab and the other references are in this pair's record of two atoms, and each smaller cluster's in its own.", "notes_on_the_results": {"doubts": ["The lone adatom lies 1.8 Å below the slab's highest atom but H, and so in the surface or a hollow of it.", "In r²SCAN+rVV10 the lone adatom has sunk into the surface, while 6 of the 6 atoms of the cluster that the energies use lie over 1.5 Å higher. So its bindings against lone adatoms include the cost of bringing those up, and don't say how atoms bind when they meet on top of the surface.", "With 2, 3, 4, 5 and 6 Ru a reacted structure lies lower in r²SCAN+rVV10, so the intact ones that the energies use are only metastable.", "The program questioned the state or energy of the lone adatom in HSE06+D3(BJ) (unconfirmed_state), the flat cluster in HSE06+D3(BJ) (unconfirmed_state) and the heaped cluster in HSE06+D3(BJ) (changed_filling)."]}, "run_times": ["relaxations with a learned potential, and not DFT, 5 runs (54 atoms): 1 to 14 s each on one shared H100.", "search for a cluster's structures on the learned potential PET-MAD-S v1.6.0 (54 atoms): 224 s on 8 vCPUs (AMD EPYC).", "search for a cluster's structures on the learned potential PET-OMat-S v1.0.0 (54 atoms): 188 s on 8 vCPUs (AMD EPYC).", "r²SCAN+rVV10 points of a first look at a cluster, in the DFT code, 8 runs (54 atoms): 296 to 918 s each on 8 vCPUs (AMD EPYC, AMD EPYC 9755, Intel Xeon).", "r²SCAN+rVV10 points of a first look at a cluster (first steps chosen on PET-OMat-S v1.0.0, corrected to them), in the DFT code, 5 runs (54 atoms): 327 to 755 s each on 8 vCPUs (AMD EPYC, AMD EPYC 9755, Intel Xeon).", "r²SCAN+rVV10 points of a first look at a cluster (first steps chosen on PET-MAD-S v1.6.0, corrected to them), in the DFT code, 10 runs (54 atoms): 694 to 1,694 s each on 8 vCPUs (AMD EPYC, AMD EPYC 9755, Intel Xeon).", "r²SCAN+rVV10 points that relax a cluster, in the DFT code (54 atoms): 24 s on one H100.", "r²SCAN+rVV10 points that relax a cluster (first steps chosen on PET-MAD-S v1.6.0, corrected to them), in the DFT code, 4 runs (54 atoms): 48 to 72 s each on one H100.", "r²SCAN+rVV10 points that relax a cluster (first steps chosen on PET-OMat-S v1.0.0, corrected to them), in the DFT code, 2 runs (54 atoms): 28 s each on one H100.", "r²SCAN+rVV10 points that relax a cluster, with the search for lower states, in the DFT code (54 atoms): 37 s on one H100.", "r²SCAN+rVV10 points that relax a cluster, with the search for lower states (first steps chosen on PET-OMat-S v1.0.0, corrected to them), in the DFT code, 2 runs (54 atoms): 65 to 71 s each on one H100.", "search for a cluster's structures at the lone adatom's depth, on the learned potential PET-MAD-S v1.6.0 (54 atoms): 97 s on 16 vCPUs (Intel Xeon).", "search for a cluster's structures at the lone adatom's depth, on the learned potential PET-OMat-S v1.0.0 (54 atoms): 112 s on 16 vCPUs (Intel Xeon).", "r²SCAN+rVV10 points of a first look at a cluster (first steps chosen on PET-MAD-S v1.6.0, corrected to them), in the DFT code (54 atoms): 30 s on one H100.", "r²SCAN+rVV10 points of a first look at a cluster (first steps chosen on PET-OMat-S v1.0.0, corrected to them), in the DFT code (54 atoms): 34 s on one H100.", "PBEsol points that relax a cluster, with the search for lower states, in the DFT code (54 atoms): 25 s on one H100.", "rev-vdW-DF2 points that relax a cluster, with the search for lower states, in the DFT code (54 atoms): 28 s on one H100.", "HSE06+D3(BJ) single point of a cluster on its slab, with the search for lower states, in the DFT code, 2 runs (54 atoms): 262 to 376 s each on one H100.", "r²SCAN+rVV10 single points of a cluster lifted off its slab, with the search for lower states, in the DFT code, 2 runs (6 atoms): 22 to 28 s each on one H100.", "PBEsol points that relax a cluster, with the search for lower states (first steps chosen on PET-OMat-S v1.0.0, corrected to them), in the DFT code (54 atoms): 33 s on one H100.", "rev-vdW-DF2 points that relax a cluster, with the search for lower states (first steps chosen on PET-OMat-S v1.0.0, corrected to them), in the DFT code (54 atoms): 39 s on one H100."]}